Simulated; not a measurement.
{"reaction": "Sc(MeCp)3 + SiH4 → Sc(MeCp)2(SiH3) + MeCpH", "what": "Silylation in the gas: the SiH3 of SiH4 takes the place of MeCp on Sc, and that leaves with its H.", "abbreviations": {"MeCpH": "1-methylcyclopentadiene, C6H8", "MeCp": "methylcyclopentadienyl, C6H7"}, "about": "One reaction of two uncharged molecules in the gas. The first is a precursor for atomic layer or chemical vapour deposition, a fragment of one or the product of its earlier exchanges, and the other a co-reactant, etchant, by-product or radical that it may meet. Such reactions run where doses overlap, and are only analogues of those on a surface. The reaction was listed by rule, so the same pair may react faster in another way, and its molecules may never have been made. Each is taken as a monomer, though some, such as BH3 and many of Al's, dimerise. Formulas show which atoms are joined, and no multiple bonds.", "method": {"program": "PySCF 2.15.1, in Gaussian basis sets with density fitting. Elements beyond Kr have scalar-relativistic core potentials, and lighter ones no relativity.", "search": "The learned potential OrbMol-v2 searched each molecule's shapes, conformers and spins. It sought the path from random guesses with the bonds half made, and by drawing the free molecules together, and followed each saddle down on both sides. Isomers of one complex are taken to interconvert freely.", "structures": "The lowest few forms of each molecule and the lowest path's saddles were relaxed in ωB97X-D3(BJ), in def2-TZVP with def2-SVP on C and H. So were that path's intermediates, and the reactants' complex and the deepest one where the potential binds them by over 34 kJ/mol, in one whole spin. That functional also gave the harmonic vibrations (by finite differences), the dipoles, the Mayer bond orders and the Hirshfeld charges, whose free atoms are spherical, spin-restricted Hartree–Fock ones.", "energies": "Single points on those structures in def2-TZVPD, with no counterpoise correction. ωB97M-V is the main method, and each molecule has the spin that is lowest in it. Open shells are unrestricted, and so is a singlet saddle, pair's complex or molecule with a partly filled d shell, where ωB97X-D3(BJ) finds that lower. Those states were tested for stability only in that functional, from which the others start. The d⁰ molecules of Cr, Ru and Os were tested too, unless a doubt says otherwise, but are taken as open shells only where all four functionals prefer that by 8 kJ/mol or more, since exact exchange favours it. Other singlet molecules are restricted and untested. r²SCAN has no exact exchange, and usually puts barriers too low. Spin–orbit coupling is left out, but for the levels of free O, OH and halogen atoms, which are from separate first-order PBE0 runs in our DFT code.", "thermal_terms": "Ideal gases at 1 bar, of rigid rotors with unscaled harmonic vibrations, each in one conformer. The entropy of modes under about 100 cm⁻¹ is damped by Grimme's formula. All the methods share these terms.", "rates": "Transition-state theory from the free reactants over each saddle, with Eckart's tunnelling. That is in series with their meeting, as hard spheres 5 Å across, and with the products' parting, by detailed balance with such a meeting (or for a single product, with its falling apart at kT/h). They're forward rates, in the limit of high pressure, with any complex in a steady state. An error of 10 kJ/mol changes one eightfold at 300 °C. The shared entropies' error can be tenfold too, and isn't in the spread."}, "known_errors": ["Against measurements on small molecules, ωB97M-V missed three of our five marks. Its reaction enthalpies are off by 7 kJ/mol on average (8%) in 27 cases with no transition metal, which passed, and by 20 (24%) in 14 with one, which missed. Its 16 rates of abstraction are off threefold on average, which passed. Its 12 other rates are off twentyfold, and their changes between like cases by 106%, which missed. The worst are its only two of transition metals: Ti(NMe2)4 with NH3 is ten million times too slow, for no known reason, and Fe(CO)4 with H2, which changes spin, 20,000 times too fast. Its 20 activation energies are off by 7 kJ/mol (42%), which missed. In that order CCSD(T), which lacks that Ti case, is off by 6%, 16%, elevenfold, eightfold and 21%. Four more cases have no calculated rate. Nearly all the rates are of silanes and germanes, and none is of Mo, W, Ru, Rh or Ir, nor of an exchange between centres, a silylation, an addition to an oxo or a transfer of O.", "In 47 random cases with a rate, most of them small, a separate search from other random starts gave one over ten times higher in 1 (2%), by 300,000 times, and over ten times lower in 2.", "DFT refines only the potential's lowest saddle for a stage, unless that fails. "], "molecules": {"Sc(MeCp)3": {"spin": "singlet", "reacting_bonds": ["Sc–C 2.50 Å, order 0.35; summed over that group's 5 donor atoms, 1.63"], "charges_e": ["Sc +0.42"], "dipole_D": 0.89, "symmetry_number": 3}, "SiH4": {"spin": "singlet", "reacting_bonds": ["H–Si 1.48 Å, order 0.96"], "dipole_D": 0.0, "symmetry_number": 12}, "Sc(MeCp)2(SiH3)": {"spin": "singlet", "reacting_bonds": ["Sc–Si 2.70 Å, order 0.85"], "charges_e": ["Sc +0.37"], "dipole_D": 3.85, "symmetry_number": 1}, "MeCpH": {"spin": "singlet", "reacting_bonds": ["H–C 1.11 Å, order 0.92"], "dipole_D": 0.74, "symmetry_number": 1}}, "reaction_enthalpy_at_298_K_kJ_mol": {"ωB97M-V": 94.7, "PW6B95-D3(BJ)": 105.5, "PBE0-D3(BJ)": 80.1, "r²SCAN-D4": 95.0, "range": "25.4 kJ/mol, 27% of their mean size", "signs": "agree"}, "of_which_zero_point_kJ_mol": 2.8, "reaction_entropy_at_298_K_J_mol_K": 69.6, "ωB97M-V_reaction_free_energy_at_1_bar_kJ_mol": {"100 °C": 68.8, "200 °C": 61.9, "300 °C": 55.1, "400 °C": 48.2}, "paths": [{"whole_spin": "singlet", "tries": 184, "path": "The lowest found. A lower one may exist.", "stages": [{"saddle_between": "the reactants' complex and the products' complex, by descents on the potential, whose saddle is like this one", "imaginary_mode_cm-1": "1184i", "enthalpy_over_the_free_reactants_at_298_K_kJ_mol": {"ωB97M-V": 105.9, "PW6B95-D3(BJ)": 91.5, "PBE0-D3(BJ)": 68.2, "r²SCAN-D4": 68.8, "range": "37.7 kJ/mol, 45% of their mean size", "signs": "agree"}, "of_which_zero_point_kJ_mol": 1.7, "entropy_at_298_K_J_mol_K": -153.2, "parting": ["Sc–C 2.57 Å, order 0.30; summed over that group's 5 donor atoms, 0.77", "H–Si 1.82 Å, order 0.37"], "forming": ["Sc–Si 2.82 Å, order 0.50", "H–C 1.45 Å, order 0.40"], "other_bonds_between_the_two": ["Sc–H 1.96 Å, order 0.19"], "charge_on_the_first_reactants_atoms_e": 0.12, "structure_Å": "Sc 0.00 0.00 0.00; C -0.58 3.47 0.08; H -0.95 3.71 -0.92; H -0.90 4.28 0.75; H 0.52 3.48 0.05; C -1.11 2.14 0.57; C -2.10 1.33 -0.06; H -2.59 1.55 -1.01; C -2.35 0.21 0.76; H -3.08 -0.57 0.57; C -1.51 0.31 1.90; H -1.47 -0.40 2.72; C -0.77 1.51 1.78; H -0.04 1.88 2.51; C 1.21 -0.94 3.23; H 0.85 0.00 3.68; H 2.10 -1.25 3.80; H 0.44 -1.71 3.36; C 1.56 -0.77 1.77; C 1.51 -1.78 0.79; H 1.19 -2.81 0.96; C 2.06 -1.27 -0.42; H 2.17 -1.81 -1.36; C 2.46 0.07 -0.18; H 2.92 0.74 -0.90; C 2.13 0.39 1.16; H 2.31 1.34 1.66; C 0.24 -2.54 -3.66; H -0.74 -2.74 -4.12; H 1.02 -2.85 -4.36; H 0.30 -3.19 -2.77; C 0.39 -1.10 -3.28; C 1.48 -0.29 -3.51; H 2.40 -0.60 -4.01; C 1.22 1.00 -2.94; H 1.90 1.86 -2.99; C -0.03 1.00 -2.37; H -0.56 1.89 -2.04; C -0.60 -0.35 -2.49; H -1.66 -0.45 -2.73; Si -1.27 -2.51 -0.17; H -2.64 -2.67 -0.75; H -0.51 -3.72 -0.61; H -1.43 -2.66 1.31; H -0.76 -1.22 -1.34"}], "lowest_complexes_found": [{"what": "the products' complex", "enthalpy_over_the_free_reactants_at_298_K_kJ_mol": {"ωB97M-V": 45.0, "PW6B95-D3(BJ)": 49.9, "PBE0-D3(BJ)": 35.0, "r²SCAN-D4": 48.4, "range": "14.9 kJ/mol, 33% of their mean size", "signs": "agree"}, "entropy_at_298_K_J_mol_K": -133.6, "parting": ["Sc–C 2.91 Å, order 0.16; summed over that group's 5 donor atoms, 0.31", "H–Si 2.84 Å, order 0.00"], "forming": ["Sc–Si 2.71 Å, order 0.81", "H–C 1.10 Å, order 0.90"], "charge_on_the_first_reactants_atoms_e": 0.27}]}], "rates": {"°C": [100, 200, 300, 400], "log10_rate_constant_cm3_per_molecule_and_s": {"ωB97M-V": [-28.9, -25.7, -23.5, -22.0], "PW6B95-D3(BJ)": [-27.2, -24.3, -22.4, -21.0], "PBE0-D3(BJ)": [-24.0, -21.7, -20.3, -19.2], "r²SCAN-D4": [-24.0, -21.8, -20.3, -19.2], "range": [4.9, 4.0, 3.2, 2.8]}, "ωB97M-V_log10_chance_per_collision": [-19.5, -16.4, -14.3, -12.7], "ωB97M-V_limited_at_300_°C_by": "a saddle", "ωB97M-V_tunnelling_factor_at_the_highest_saddle": [2.2, 1.7, 1.4, 1.3]}, "run_times": ["search over shapes, conformers and spins, with the learned potential OrbMol-v2, 2 runs (31 to 40 atoms): 195 to 339 s each on 16 vCPUs (AMD EPYC).", "ωB97X-D3(BJ) relaxations and vibrations, and single points in four functionals, in PySCF, 2 runs (31 to 40 atoms): 3,589 to 10,749 s each on 16 vCPUs (AMD EPYC, Intel Xeon).", "search over shapes, conformers and spins, with the learned potential OrbMol-v2, 2 runs (5 to 14 atoms): 13 to 27 s each on 4 vCPUs (AMD EPYC, Intel Xeon).", "ωB97X-D3(BJ) relaxations and vibrations, and single points in four functionals, in PySCF, 2 runs (5 to 14 atoms): 24 to 354 s each on 4 vCPUs (AMD EPYC).", "search for a reaction's path, with the learned potential OrbMol-v2 (45 atoms): 4,770 s on 16 vCPUs (AMD EPYC).", "ωB97X-D3(BJ) saddle search and vibrations, and single points in four functionals, in PySCF (45 atoms): 9,545 s on 32 vCPUs (AMD EPYC).", "ωB97X-D3(BJ) relaxation of a complex, its vibrations, and single points in four functionals, in PySCF (45 atoms): 18,149 s on 32 vCPUs (AMD EPYC).", "search for a reaction's path, with the learned potential OrbMol-v2 (45 atoms): 2,670 s on 32 vCPUs (AMD EPYC)."]}